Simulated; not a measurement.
{"subject": "Segregation of Ar to the Σ3 (111)[1-10] symmetric tilt boundary of Mo (bcc)", "series": ["Guests at the Σ3 (111)[1-10] symmetric tilt boundary of Mo (bcc), in which the guest changes", "Ar at the grain boundaries of Mo (bcc), in which the boundary changes", "Ar at the Σ3 (111)[1-10] symmetric tilt boundary of bcc metals, in which the host changes"], "method": "Plane-wave PAW r²SCAN, at a cutoff of 450 eV, with no spin–orbit coupling, zero-point energy or entropy. The periodic cell has 120 sites and one guest for every 0.69 nm² of the boundary, 8.9 Å from its images. Its size is fixed, and its second boundary, whose atoms are held, is 13.9 Å away. The learned potential PET-MAD proposed forms at the boundary from 66 starts. r²SCAN relaxed 6 of those forms, mostly the likeliest to be lowest. The perfect crystal, in a cell of 128 sites, was searched likewise. The starts had the guest both on sites and in holes, and an atom that it replaces goes to the perfect crystal. The boundary has more symmetry than the whole cell, so some of the forms that were relaxed may be near copies. Only the lowest of any that match is listed. A guest beside a vacancy wasn't tried, and a large one may lie lower there. Relaxations ran to 0.015 eV/Å, looser than the program's default, on 6 k-points with a Gaussian smearing of 0.25 eV. Each energy is a single point on 30 k-points, at a smearing of 0.15 eV, with a search for lower electronic states, extrapolated to no smearing. In those the program solves a few k-points and interpolates to the rest, which isn't its default, and the search's trials take a coarser mesh. The other cells' meshes are about as dense. The other methods are such single points on r²SCAN's lowest structures, scaled to their own volume of Mo: PBEsol (330 eV, lengths × 0.9932) and RPBE (330 eV, lengths × 1.008). Neighbours are an element's atoms up to 1.25 times as far as its nearest. A segregation energy is a form's energy less that of the guest's lowest form in the perfect crystal, so a negative one means that the boundary binds it. Whether the guest would dissolve or precipitate isn't tested.", "known_errors": "In our tests on 14 cases in metals, twice the area moved the lowest segregation energy by 0.04 eV on average (6% of the mean size, and at most 0.20 eV), and the change in the work of separation by 0.05 eV on average (5% of the mean size, and at most 0.39 eV). Harder searches on other potentials found a form over 0.05 eV lower, in the bulk or at the boundary, in none of 40 random cases, and on the faces in 1 of 40.", "lab_check": "This sort missed its lab check, of segregation energies in metals. Differences between guests' enthalpies in one metal were off by 0.43 eV, or 139% of their measured size. The median of three of our higher-energy boundaries stood for a polycrystal. Ours is the lowest site's energy at 0 K, while a measurement is made hot, and averages over many sites.", "clean_boundary": {"method": "r²SCAN", "crystal": "bcc", "sigma": 3, "disorientation_deg": 60.0, "energy_J_m2": 2.026, "excess_volume_A": 0.26, "work_of_separation_J_m2": 4.41, "roomiest_hole_radius_A": 2.1, "roomiest_hole_radius_in_the_bulk_A": 1.76, "repeat_in_coincidence_cells": 1, "found_by": "A search of 2,861 trials on interatomic potentials, ranked by the learned PET-MAD, varied the grains' slide, the boundary's number of atoms and its repeat, at the crystal's composition. r²SCAN relaxed the lowest candidates, and this is the lowest of those that ended soundly, or the simplest that ties with it. Another form lies within 3% of its energy."}, "in_the_perfect_crystal": [{"form": "in place of Mo", "r²SCAN": {"site_without_the_guest": {"neighbours": "14 Mo at a mean 2.91 Å", "Voronoi_volume_A3": 15.6}, "guest_to_neighbours_A": {"Mo": [2.77, 2.77, 2.77, 2.77, 2.78, 2.78, 2.78, 2.78, 3.2, 3.2, 3.2, 3.2, 3.2, 3.2]}, "guest_Voronoi_volume_A3": 16.4, "largest_move_of_the_host_A": 0.05, "guest_Bader_charge_e": -0.3}}], "at_the_boundary": [{"form": "in place of Mo, 1.3 Å from the plane", "r²SCAN": {"site_without_the_guest": {"neighbours": "13 Mo at a mean 2.94 Å", "Voronoi_volume_A3": 17.0}, "guest_off_that_site_A": 0.61, "guest_to_neighbours_A": {"Mo": [2.53, 2.53, 2.55, 2.93, 2.98, 3.06, 3.07, 3.1, 3.11]}, "guest_Voronoi_volume_A3": 18.0, "largest_move_of_the_host_A": 0.12, "guest_Bader_charge_e": -0.25, "segregation_energy_eV": -1.91}}, {"form": "in place of Mo, on the plane (the roomiest site)", "r²SCAN": {"site_without_the_guest": {"neighbours": "14 Mo at a mean 3.00 Å", "Voronoi_volume_A3": 18.1}, "guest_to_neighbours_A": {"Mo": [2.8, 2.82, 2.9, 2.93, 2.93, 2.94, 3.07, 3.08, 3.18, 3.18, 3.29, 3.31, 3.36, 3.38]}, "guest_Voronoi_volume_A3": 19.8, "largest_move_of_the_host_A": 0.11, "guest_Bader_charge_e": -0.22, "segregation_energy_eV": -1.76}}, {"form": "in place of Mo, 0.9 Å from the plane (the tightest site)", "r²SCAN": {"site_without_the_guest": {"neighbours": "10 Mo at a mean 2.76 Å", "Voronoi_volume_A3": 15.4}, "guest_off_that_site_A": 0.72, "guest_to_neighbours_A": {"Mo": [2.31, 2.46, 2.53, 2.59]}, "guest_Voronoi_volume_A3": 16.8, "largest_move_of_the_host_A": 0.27, "guest_Bader_charge_e": -0.34, "segregation_energy_eV": -1.21}}, {"form": "interstitial, on the plane", "r²SCAN": {"nearest_site_of_the_clean_cell_A": 1.48, "guest_to_neighbours_A": {"Mo": [2.39, 2.42, 2.47, 2.47, 2.47, 2.9]}, "guest_Voronoi_volume_A3": 15.7, "largest_move_of_the_host_A": 1.07, "guest_Bader_charge_e": -0.38, "segregation_energy_eV": -0.75}}], "lowest_form": {"segregation_energy_eV": {"r²SCAN": -1.91, "PBEsol": -1.61, "RPBE": -1.64}, "agreement": "The methods agree on the sign. In r²SCAN, PBEsol and RPBE the boundary binds the guest. They span 0.30 eV, or 16% of the largest."}, "cohesion": {"method": "The cell is parted at the weakest cut that was found for the clean boundary (others may be as weak) by 13 Å of vacuum, with a dipole correction, and relaxed. The change in the work of separation is the guest's energy on the faces less that in its lowest form at the boundary (Rice and Wang's measure), so a positive one strengthens it and a negative one embrittles it. This is ideal brittle parting, with no plasticity, and it matters only as far as the guest gathers there. r²SCAN relaxed 5 of the potential's forms on the faces.", "lab_check": "This sort passed its lab check, of the sign of a guest's effect on cohesion in metals. Most of those measurements are loose, and the size of the change is unchecked.", "with_the_guest_in_its_lowest_form_on_or_just_under_either_face": {"form": "added, 3.3 Å beyond the outermost plane of a face", "r²SCAN": {"guest_to_neighbours_A": {"Mo": [3.28]}, "largest_move_of_the_host_A": 0.01, "guest_Bader_charge_e": -0.02, "change_in_work_function_eV": -0.22, "segregation_energy_eV": -8.58}, "change_in_work_of_separation_eV_per_guest": {"r²SCAN": -6.67, "PBEsol": -6.27, "RPBE": -6.77}, "at_this_coverage": {"r²SCAN": {"J_m2": -1.55, "percent_of_the_clean_work": -35.2}}, "agreement": "The methods agree on the sign. In r²SCAN, PBEsol and RPBE it lowers the work of separation of the boundary. They span 0.50 eV, or 7% of the largest."}, "with_the_guest_left_where_that_cut_finds_it": {"form": "3.3 Å beyond the outermost plane of a face, with one Mo site left empty on the other face", "r²SCAN": {"site_without_the_guest": {"neighbours": "10 Mo at a mean 2.79 Å"}, "guest_to_neighbours_A": {"Mo": [3.3]}, "largest_move_of_the_host_A": 0.25, "guest_Bader_charge_e": -0.02, "change_in_work_function_eV": -0.21, "segregation_energy_eV": -6.79}, "change_in_work_of_separation_eV_per_guest": {"r²SCAN": -4.88, "PBEsol": -4.44, "RPBE": -5.15}, "at_this_coverage": {"r²SCAN": {"J_m2": -1.14, "percent_of_the_clean_work": -25.8}}, "agreement": "The methods agree on the sign. In r²SCAN, PBEsol and RPBE it lowers the work of this parting, which isn't the easiest. They span 0.71 eV, or 14% of the largest."}}, "structure": {"about": "The lowest form at the boundary, relaxed in r²SCAN, in Å, from the guest outwards. The boundary is normal to z.", "cell": [[8.912, 0.0, 0.0], [4.456, 7.718, 0.0], [0.0, 0.0, 27.811]], "atoms": "Ar 0.00 0.00 0.00; Mo 2.19 -1.26 0.02; Mo -2.20 -1.26 0.02; Mo 0.00 2.55 0.03; Mo -2.28 1.26 1.34; Mo 2.35 1.26 1.34; Mo 0.03 -2.75 1.35; Mo -0.01 -2.63 -1.59; Mo 2.29 1.35 -1.60; Mo -2.30 1.35 -1.60; Mo 0.07 -0.17 3.29; Mo -0.01 0.03 -3.41; Mo 0.07 2.43 2.51; Mo 2.21 -1.26 -2.52; Mo -2.23 -1.26 -2.52; Mo -2.17 -1.47 2.48; Mo -0.01 2.59 -2.52; Mo 2.31 -1.46 2.47; Mo 2.23 -3.84 -0.62; Mo -2.23 -3.84 -0.62; Mo 4.45 0.00 -0.63; Mo -2.15 1.11 4.17; Mo 2.30 1.11 4.17; Mo 0.07 -2.74 4.17; Mo -0.01 -2.55 -4.30; Mo 2.22 1.33 -4.30; Mo -2.25 1.33 -4.29; Mo 4.45 2.58 0.11; Mo -4.42 -2.66 1.32; Mo -4.46 -2.55 -1.51; Mo -2.16 3.69 3.28; Mo 2.30 3.69 3.28; Mo -4.38 -0.17 3.27; Mo 2.23 -3.82 -3.40; Mo -2.26 -3.82 -3.40; Mo 4.44 0.01 -3.40; Mo 0.07 2.40 5.11; Mo 4.53 2.40 2.55; Mo 4.45 2.60 -2.49; Mo -2.16 -1.46 5.10; Mo 2.30 -1.46 5.10; Mo 2.21 -1.25 -5.22; Mo -2.24 -1.25 -5.22; Mo -0.01 2.61 -5.22; Mo 0.08 -0.18 5.98; Mo -0.02 0.04 -6.09; Mo -4.38 -2.74 4.15; Mo -4.47 -2.54 -4.28; Mo 4.53 2.40 5.13; Mo -2.15 1.10 6.90; Mo 4.44 2.61 -5.21; Mo -2.15 3.68 5.99; Mo 2.31 1.10 6.90; Mo 2.30 3.68 5.99; Mo -4.38 -0.19 5.99; Mo 0.08 -2.76 6.90; Mo -0.02 -2.53 -7.03; Mo 2.21 1.33 -7.03; Mo -2.25 1.33 -7.03; Mo 2.22 -3.82 -6.12; Mo -2.25 -3.82 -6.12; Mo 4.44 0.04 -6.12; Mo 0.08 2.38 7.81; Mo -2.15 -1.48 7.81; Mo 2.31 -1.47 7.81; Mo 2.20 -1.23 -7.94; Mo -2.24 -1.24 -7.94; Mo -0.02 2.61 -7.94; Mo -4.38 -2.76 6.89; Mo -4.47 -2.53 -7.04; Mo 0.08 -0.19 8.72; Mo -0.02 0.04 -8.83; Mo 4.54 2.38 7.81; Mo 4.44 2.62 -7.94; Mo -2.15 3.67 8.72; Mo 2.31 3.67 8.72; Mo -4.37 -0.19 8.72; Mo 2.21 -3.81 -8.83; Mo -2.24 -3.82 -8.83; Mo 4.44 0.04 -8.83; Mo -2.14 1.09 9.64; Mo 2.31 1.09 9.64; Mo 0.08 -2.77 9.64; Mo -0.02 -2.52 -9.76; Mo 2.21 1.34 -9.76; Mo -2.25 1.34 -9.76; Mo 0.09 2.37 10.54; Mo -2.14 -1.49 10.54; Mo 2.31 -1.49 10.54; Mo -4.37 -2.77 9.63; Mo 2.21 -1.24 -10.70; Mo -2.25 -1.24 -10.70; Mo -0.02 2.62 -10.70; Mo -4.48 -2.52 -9.75; Mo -0.02 0.06 -11.40; Mo 0.08 -0.20 11.42; Mo 4.54 2.37 10.54; Mo 4.44 2.62 -10.70; Mo -2.14 3.66 11.42; Mo 2.21 -3.80 -11.40; Mo 2.31 3.66 11.42; Mo -2.25 -3.80 -11.40; Mo 4.43 0.06 -11.40; Mo -4.37 -0.20 11.42; Mo -2.14 1.08 12.36; Mo 2.32 1.08 12.36; Mo 0.09 -2.78 12.36; Mo -2.19 1.21 -12.61; Mo 2.26 1.21 -12.61; Mo 0.03 -2.65 -12.61; Mo -4.37 -2.78 12.36; Mo 0.09 2.37 13.29; Mo -2.14 -1.49 13.29; Mo 2.31 -1.49 13.29; Mo -4.42 -2.65 -12.61; Mo 0.09 -0.21 -13.82; Mo 4.54 2.37 13.29; Mo -2.14 3.65 -13.82; Mo 2.32 3.65 -13.82; Mo -4.37 -0.21 -13.82"}, "run_times": ["relaxations with the learned potential PET-MAD, which propose the guest's sites, 3 runs (120 to 128 atoms): 139 to 238 s each on 16 vCPUs (AMD EPYC).", "r²SCAN relaxation, 13 runs (120 to 129 atoms): 177 to 1,229 s each on 8 vCPUs (AMD EPYC, AMD EPYC 9755, Intel Xeon).", "r²SCAN single point, with a search for lower electronic states, in the DFT code, 7 runs (120 to 128 atoms): 340 to 1,914 s each on 16 vCPUs (AMD EPYC, Intel Xeon).", "r²SCAN single point, with a search for lower electronic states, in the DFT code, 3 runs (120 to 128 atoms): 34 to 63 s each on one H100.", "PBEsol stresses of the perfect crystal, for its lattice, in the DFT code (1 atoms): 5 s on 16 vCPUs (AMD EPYC).", "PBEsol single point, with a search for lower electronic states, in the DFT code, 4 runs (120 to 128 atoms): 221 to 641 s each on 16 vCPUs (AMD EPYC, Intel Xeon 6975P-C, Intel Xeon Platinum 8488C).", "PBEsol single point, with a search for lower electronic states, in the DFT code, 3 runs (120 to 128 atoms): 21 to 31 s each on one H200.", "RPBE stresses of the perfect crystal, for its lattice, in the DFT code (1 atoms): 4 s on 16 vCPUs (AMD EPYC).", "RPBE single point, with a search for lower electronic states, in the DFT code, 4 runs (120 to 128 atoms): 163 to 576 s each on 16 vCPUs (AMD EPYC, Intel Xeon 6975P-C).", "RPBE single point, with a search for lower electronic states, in the DFT code (128 atoms): 17 s on one H100.", "r²SCAN single point, with a search for lower electronic states, in the DFT code, 2 runs (120 atoms): 47 to 62 s each on one H200.", "RPBE single point, with a search for lower electronic states, in the DFT code, 2 runs (120 atoms): 21 to 24 s each on one H200.", "r²SCAN relaxation, in which at least one calculation stopped for want of memory, 8 runs: 448 to 5,122 s each on 8 vCPUs (AMD EPYC, Intel Xeon).", "r²SCAN relaxation (120 atoms): 19 s on one H200.", "r²SCAN relaxation, 7 runs (120 to 121 atoms): 19 to 60 s each on one H100."]}